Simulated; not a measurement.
{"series": "Pairs of Sc on a site of Si with a defect on a site of Si in 4H-SiC, at the charge -1", "what_changes": "the partner", "about": "These values are gathered from the members' own records, and the series may have further members that aren't given here. A pair of members is compared in the methods that have both. The methods disagree on it if two put it in opposite orders, each by more than any stated margin, and it's otherwise too close to tell if one is within that margin. Signs are counted likewise. A percentage is null where the mean size is within the margin. Agreement between methods doesn't show that they're right.", "quantities": [{"quantity": "the relaxation volume with the Fermi level tied to the valence band's edge, in Å³", "methods_and_checks": ["Plane-wave PAW DFT, from supercells' stresses, with each method on its own lattice. Against measurements, and as a share of their mean size, HSE06 missed the volumes of 12 dopants in Si, Ge, GaAs and diamond by 20% on average, the pressure shifts of 16 levels in Si, Ge, GaAs and InP by 19%, and the traceless dipoles of 6 defects in Si and diamond by 26%, with every clear sign right. Most of those levels' shifts are largely the band's own. No other host was checked, and so no oxide or nitride."], "members": [{"member": "Al on a site of Si", "HSE06": 12.8, "DD-r²SCAN": 12.8, "r²SCAN": 12.7}, {"member": "B on a site of Si", "HSE06": 2.4, "DD-r²SCAN": 2.6, "r²SCAN": 2.5}, {"member": "Be on a site of Si", "HSE06": 3.6, "DD-r²SCAN": 4.1, "HSEsol": 3.1}, {"member": "C on a site of Si", "HSE06": -0.4, "DD-r²SCAN": -0.1, "r²SCAN": -0.2}, {"member": "Ga on a site of Si", "HSE06": 13.5, "DD-r²SCAN": 13.5, "r²SCAN": 13.4, "HSEsol": 13.0}, {"member": "Mg on a site of Si", "HSE06": 16.7, "DD-r²SCAN": 16.7, "r²SCAN": 16.5}, {"member": "vanadium on a site of Si", "HSE06": 13.5, "DD-r²SCAN": 13.7, "r²SCAN": 13.5, "HSEsol": 12.9}], "agreement": {"margin": 0.7, "all methods": {"on_each_member's_sign": {"agree": 6, "disagree": 0, "too_close_to_tell": 1}, "on_each_pair's_order": {"agree": 18, "disagree": 0, "too_close_to_tell": 3}}, "DD-r²SCAN against HSE06": {"on_each_member's_sign": {"agree": 6, "disagree": 0, "too_close_to_tell": 1}, "on_each_pair's_order": {"agree": 18, "disagree": 0, "too_close_to_tell": 3}, "mean_difference": 0.171, "mean_absolute_difference_as_percent_of_the_mean_size": 1.9, "mean_absolute_difference_in_changes_between_members_as_percent_of_their_mean_size": 2.8}, "r²SCAN against HSE06": {"on_each_member's_sign": {"agree": 5, "disagree": 0, "too_close_to_tell": 1}, "on_each_pair's_order": {"agree": 12, "disagree": 0, "too_close_to_tell": 3}, "mean_difference": -0.0167, "mean_absolute_difference_as_percent_of_the_mean_size": 1.2, "mean_absolute_difference_in_changes_between_members_as_percent_of_their_mean_size": 2.3}, "HSEsol against HSE06": {"on_each_member's_sign": {"agree": 3, "disagree": 0}, "on_each_pair's_order": {"agree": 2, "disagree": 0, "too_close_to_tell": 1}, "mean_difference": -0.533, "mean_absolute_difference_as_percent_of_the_mean_size": 5.2, "mean_absolute_difference_in_changes_between_members_as_percent_of_their_mean_size": 1.0}}}]}